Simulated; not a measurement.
{"series": "Ordered monolayers: R = dodecyl; bare Cu(111); 3.64 molecules per nm²", "what_changes": "the head", "about": "These values are gathered from the members' own records, and the series may have further members that aren't given here. A pair of members is compared in the methods that have both. The methods disagree on it if two put it in opposite orders, each by more than any stated margin, and it's otherwise too close to tell if one is within that margin. Signs are counted likewise. A percentage is null where the mean size is within the margin. Agreement between methods doesn't show that they're right.", "quantities": [{"quantity": "the energy of the equation, per molecule, in eV", "methods_and_checks": ["Plane-wave PAW DFT in VASP 6.6.1, at 0 K with no vibrations. rev-vdW-DF2 relaxed the structures, and r²SCAN+rVV10, optB88-vdW and BEEF-vdW are single points on those. These calculations missed our marks against measured monolayers, as their changes of work function are off by 69 to 87%, mostly too negative, and their energies are unchecked. A second, harder search of 55 random layers found a packing over 0.1 eV lower for 3 of them, by up to 0.3 eV (16%). It moved their changes of work function, which depend strongly on the packing, by about 0.14 eV (12%) on average, and by up to 1.6 eV."], "members": [{"member": "R–COOH → RCOO* + ½ H₂", "rev-vdW-DF2": -1.52, "r²SCAN+rVV10": -1.74, "optB88-vdW": -2.01, "BEEF-vdW": -1.22}, {"member": "R–C≡CH → RCC* + ½ H₂", "rev-vdW-DF2": -1.65, "r²SCAN+rVV10": -1.97, "optB88-vdW": -2.0, "BEEF-vdW": -0.98}, {"member": "R–OH → RO* + ½ H₂", "rev-vdW-DF2": -1.18, "r²SCAN+rVV10": -1.39, "optB88-vdW": -1.6, "BEEF-vdW": -0.81}, {"member": "R–PO(OH)₂ → RPO₃* + H₂", "rev-vdW-DF2": -1.19, "r²SCAN+rVV10": -1.53, "optB88-vdW": -1.71, "BEEF-vdW": -0.62}, {"member": "R–PO(OH)₂ → RPO₃H* + ½ H₂", "rev-vdW-DF2": -2.23, "r²SCAN+rVV10": -2.59, "optB88-vdW": -2.75, "BEEF-vdW": -1.49}, {"member": "R–SH → RS* + ½ H₂", "rev-vdW-DF2": -2.07, "r²SCAN+rVV10": -2.37, "optB88-vdW": -2.45, "BEEF-vdW": -1.34}, {"member": "R–SO₃H → RSO₃* + ½ H₂", "rev-vdW-DF2": -1.82, "r²SCAN+rVV10": -2.18, "optB88-vdW": -2.36, "BEEF-vdW": -1.22}], "agreement": {"margin": 0.1, "all methods": {"on_each_member's_sign": {"agree": 7, "disagree": 0}, "on_each_pair's_order": {"agree": 17, "disagree": 2, "too_close_to_tell": 2}}, "r²SCAN+rVV10 against rev-vdW-DF2": {"on_each_member's_sign": {"agree": 7, "disagree": 0}, "on_each_pair's_order": {"agree": 20, "disagree": 0, "too_close_to_tell": 1}, "mean_difference": -0.301, "mean_absolute_difference_as_percent_of_the_mean_size": 18.1, "mean_absolute_difference_in_changes_between_members_as_percent_of_their_mean_size": 14.8}, "optB88-vdW against rev-vdW-DF2": {"on_each_member's_sign": {"agree": 7, "disagree": 0}, "on_each_pair's_order": {"agree": 18, "disagree": 0, "too_close_to_tell": 3}, "mean_difference": -0.46, "mean_absolute_difference_as_percent_of_the_mean_size": 27.6, "mean_absolute_difference_in_changes_between_members_as_percent_of_their_mean_size": 18.2}, "BEEF-vdW against rev-vdW-DF2": {"on_each_member's_sign": {"agree": 7, "disagree": 0}, "on_each_pair's_order": {"agree": 18, "disagree": 1, "too_close_to_tell": 2}, "mean_difference": 0.569, "mean_absolute_difference_as_percent_of_the_mean_size": 34.1, "mean_absolute_difference_in_changes_between_members_as_percent_of_their_mean_size": 41.1}}}, {"quantity": "the change of work function, in eV"}]}